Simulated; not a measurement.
{"series": "Adsorption of compounds of Al on bare CoSi₂(111), ending in a Si–Co–Si trilayer", "what_changes": "the ligands", "about": "These values are gathered from the members' own records, and the series may have further members that aren't given here. A pair of members is compared in the methods that have both. The methods disagree on it if two put it in opposite orders, each by more than any stated margin, and it's otherwise too close to tell if one is within that margin. Signs are counted likewise. A percentage is null where the mean size is within the margin. Agreement between methods doesn't show that they're right.", "quantities": [{"quantity": "adsorption energy, in eV", "methods_and_checks": ["Plane-wave PAW DFT, with one adsorbate in a periodic slab's cell. A learned potential proposed the poses, r²SCAN+rVV10 relaxed the best, and the other functionals took its lowest structure, which they relaxed again on metals and left as it was elsewhere, so another form may be lower in them. Each value is for the lowest structure found in which the adsorbate stays whole, counted from the clean slab and the free adsorbate, and is negative for binding. A member that reacted in every start, or in effect in its lowest structure, is missing. Reactions weren't searched for and no barrier was calculated, so a member with no remark on a lower product may be only metastable too. Members can also differ in their cell, as each one's coverage shows, and unlike surfaces in their slab's thickness and in how fully they're ended."], "members": [{"member": "AlCl3", "note": "0.9 per nm²; Al bonded to the surface's Co at 2.36 Å; counted from the monomer, though its vapour can be largely dimers; its class is unchecked against measurements", "r²SCAN+rVV10": -1.81, "rev-vdW-DF2": -1.54, "vdW-DF2": -0.65}, {"member": "AlMeCl2", "note": "0.9 per nm²; Al bonded to the surface's Co at 2.40 Å; counted from the monomer, though its vapour can be largely dimers; the search also met a lower product of a reaction, at -2.15 eV in r²SCAN+rVV10; its class is unchecked against measurements", "r²SCAN+rVV10": -1.74, "rev-vdW-DF2": -1.45, "vdW-DF2": -0.49}, {"member": "AlMe2Cl", "note": "0.9 per nm²; Cl bonded to the surface's Si at 2.21 Å; counted from the monomer, though its vapour can be largely dimers; the search also met a lower product of a reaction, at -2.32 eV in r²SCAN+rVV10; its class is unchecked against measurements", "r²SCAN+rVV10": -1.4, "rev-vdW-DF2": -1.17, "vdW-DF2": -0.4}, {"member": "AlMe3", "note": "0.9 per nm²; C bonded to the surface's Co at 2.14 Å; counted from the monomer, though its vapour can be largely dimers; the search also met a lower product of a reaction, at -3.44 eV in r²SCAN+rVV10; its class is unchecked against measurements", "r²SCAN+rVV10": -0.83, "rev-vdW-DF2": -0.64, "vdW-DF2": 0.09}, {"member": "AlH3(NMe3)", "note": "0.9 per nm²; Al bonded to the surface's Co at 2.25 Å; the search also met a lower product of a reaction, at -2.94 eV in r²SCAN+rVV10; its class is unchecked against measurements", "r²SCAN+rVV10": -2.01, "rev-vdW-DF2": -1.48}, {"member": "AlMe2(OiPr)", "note": "0.9 per nm²; O bonded to the surface's Si at 1.73 Å; counted from the monomer, though its vapour can be largely dimers; the search also met a lower product of a reaction, at -3.21 eV in r²SCAN+rVV10; its class is unchecked against measurements", "r²SCAN+rVV10": -2.42, "rev-vdW-DF2": -2.09, "vdW-DF2": -1.26}, {"member": "AlEt3", "note": "0.9 per nm²; Al bonded to the surface's Co at 2.57 Å; counted from the monomer, though its vapour can be largely dimers; the search also met a lower product of a reaction, at -3.79 eV in r²SCAN+rVV10; its class is unchecked against measurements", "r²SCAN+rVV10": -1.02, "rev-vdW-DF2": -0.81, "vdW-DF2": 0.05}, {"member": "Al(NMe2)3", "note": "0.9 per nm²; Al bonded to the surface's Co at 2.42 Å; counted from the monomer, though its vapour can be largely dimers; its class is unchecked against measurements", "r²SCAN+rVV10": -3.48, "rev-vdW-DF2": -3.04, "vdW-DF2": -1.68}], "agreement": {"margin": 0.05, "all methods": {"on_each_member's_sign": {"agree": 6, "disagree": 1, "too_close_to_tell": 1}, "on_each_pair's_order": {"agree": 25, "disagree": 1, "too_close_to_tell": 2}}, "rev-vdW-DF2 against r²SCAN+rVV10": {"on_each_member's_sign": {"agree": 8, "disagree": 0}, "on_each_pair's_order": {"agree": 26, "disagree": 1, "too_close_to_tell": 1}, "mean_difference": 0.311, "mean_absolute_difference_as_percent_of_the_mean_size": 16.9, "mean_absolute_difference_in_changes_between_members_as_percent_of_their_mean_size": 14.0}, "vdW-DF2 against r²SCAN+rVV10": {"on_each_member's_sign": {"agree": 5, "disagree": 1, "too_close_to_tell": 1}, "on_each_pair's_order": {"agree": 20, "disagree": 0, "too_close_to_tell": 1}, "mean_difference": 1.19, "mean_absolute_difference_as_percent_of_the_mean_size": 65.8, "mean_absolute_difference_in_changes_between_members_as_percent_of_their_mean_size": 28.9}}}]}